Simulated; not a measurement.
{"formula": "Hf6Sn2P", "space_group": "P-62m", "property": "orbital make-up of the electronic states", "method": {"name": "r²SCAN, with Löwdin's projections of the states", "program": "our DFT code", "known_error": "In our tests on 61 crystals, our DFT code and VASP agreed within 0.05 eV on a centre and 1 point on a share nine times in ten, but another choice of orbitals often changes a share by 10 to 60% of itself, and typically moves a centre by 0.1 eV, or by 0.3 for an early metal's d and 0.7 for a metal's p."}, "notes": ["Our DFT code projects the states on free atoms' orbitals, made orthogonal by Löwdin's method, and our own script averages over energy, so counts and shares are approximate.", "A shell's centre is the mean energy of the middle 80% of its filled states, over all its element's atoms, and its marks are the means around their 10% and 90% points. Its count includes its share of the bonds, so a formally empty shell has one too.", "Energies are from the Fermi level, and states are counted down to −17 eV. A shell may have gaps between its marks, so its centre is a mean and needn't be a level. Weight in a distant band can pull a mark far out, and the centre too.", "Densities of states are of both spins, and are converged to about 5%, except beside narrow peaks and in dips. Those at the Fermi level are averaged over about 0.1 eV, so beside a steep edge they take in its tail.", "The rest of the states lies in shells that aren't named, such as most elements' outer s, or in no orbital, as between the atoms. Most metals' empty p shells aren't projected on, so their neighbours' counts and shares take in part of that weight.", "These states are calculated without spin–orbit coupling, which would split Hf 5d and Sn 5p."], "values": {"filled_shells": {"Hf 5d": {"electrons_per_atom": 3.1, "centre_eV": -2.11, "lower_mark_eV": -6.1, "upper_mark_eV": -0.6}, "Sn 5s": {"electrons_per_atom": 1.2, "centre_eV": -8.42, "lower_mark_eV": -9.5, "upper_mark_eV": -5.3}, "Sn 5p": {"electrons_per_atom": 3.0, "centre_eV": -3.17, "lower_mark_eV": -5.4, "upper_mark_eV": -1.3}, "P 3p": {"electrons_per_atom": 3.6, "centre_eV": -4.89, "lower_mark_eV": -6.1, "upper_mark_eV": -2.9}}, "states_at_the_fermi_level_per_eV_per_atom": 0.34, "mean_states_per_eV_per_atom_in_ranges_from_the_fermi_level": {"−1.5 to 0 eV": 0.84, "−0.3 to 0 eV": 0.33, "0 to 0.3 eV": 0.47, "0 to 1.5 eV": 0.66}, "shares_at_the_fermi_level_percent": {"Hf 5d": 86, "Sn 5p": 7, "P 3p": 1, "the rest": 6}, "states_at_the_fermi_level_per_eV_per_atom_of_its_element": {"Hf 5d": 0.44, "Sn 5s": 0.004, "Sn 5p": 0.1, "P 3p": 0.043}}, "structure": {"cell": {"a": 7.509, "c": 3.781}, "sites": [["Hf", "3f", 0.2421, 0, 0], ["Hf", "3g", 0.6124, 0, 0.5], ["Sn", "2c", "1/3", "2/3", 0], ["P", "1b", 0, 0, 0.5]], "relaxed_in": "r²SCAN", "starting_structure": "a guess, made by putting other elements into a known structure and scaling its cell"}, "ground_state": {"method": "r²SCAN", "program": "our DFT code", "energy_above_hull_meV_per_atom": 0, "magnetic_order": "none"}, "notes_on_the_results": {"notes": ["Within 1.5 eV of the Fermi level the density of states, per eV and atom and averaged over about 0.1 eV, is highest (1.58) at −1.20 eV. It stays above half of that from −1.63 to −0.83 eV, which reaches beyond those 1.5 eV. Within 1.5 eV of the Fermi level it is lowest (0.32) at −0.30 eV."]}, "run_times": {"this_property": ["Our DFT code, r²SCAN single point with density of states (9 atoms, 324 k-points, 1,700-point k-mesh for the density of states): 31 s on 16 vCPUs (AMD EPYC)."]}}